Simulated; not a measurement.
{"formula": "Cs2NaGdAt6", "space_group": "Fm-3m", "property": "magnetic ground state among collinear orders", "method": {"name": "r²SCAN+rVV10", "program": "dft", "known_error": "On compounds whose moments are Gd's in our tests, it told rightly whether a magnet has a net moment or is an antiferromagnet in 74 of 88, and gave a net moment to 14 of the 68 antiferromagnets."}, "notes": ["The moments are spins alone, and a site's is that within a sphere whose radius is about 0.4 of its atom's shortest bond.", "The values with spin–orbit coupling rest on a further run, with no atom moved and the spins started along c. All the others leave it out.", "Nearly all the compounds of At from which the hull is built are copies of like elements' compounds, so a missing competing phase is likelier than usual.", "Spin–orbit coupling, left out unless a result names it, is strong in At. In our r²SCAN tests it raised four astatides' formation energies by 0.2 eV per At atom, lowered KAtF₄'s by as much, and narrowed the astatides' gaps by up to 0.9 eV.", "The gap in r²SCAN+rVV10 is typically 20 to 30% too narrow, by our tests.", "With spin–orbit coupling a gap in r²SCAN+rVV10 is usually too narrow, so it needn't be nearer the real one than the gap without."], "caution": "Some of these results are doubtful; see the notes after them.", "structure": {"cell": {"a": 12.475}, "sites": [["Cs", "8c", 0.25, 0.25, 0.25], ["Na", "4a", 0, 0, 0], ["Gd", "4b", 0.5, 0.5, 0.5], ["At", "24e", 0.2512, 0, 0]], "relaxed_in": "r²SCAN+rVV10", "starting_structure": "a guess, made by putting other elements into another crystal's structure, with its cell estimated from like compounds, by learned potentials and a fit to DFT's volumes"}, "values": {"magnetic_order": "ferromagnetic", "kind_of_order_is_decided_in_this_method": false, "net_moment_μB_per_formula_unit": 7.0, "magnetisation_T": 0.17, "site_moments_μB": {"Gd": 7.01}, "with_spin_orbit": {"sizes_of_spin_moments_μB": {"Gd": 6.98}, "net_spin_moment_μB_per_formula_unit": 6.99}, "without_it_on_the_same_k_points": {"sizes_of_spin_moments_μB": {"Gd": 7.01}, "net_spin_moment_μB_per_formula_unit": 7.0}, "list_of_orders": [{"order": "spins opposed in 2/3 of the Gd–Gd pairs at 8.82 Å", "energy_meV_per_magnetic_atom": -0.3}, {"order": "spins opposed in half of the Gd–Gd pairs at 8.82 Å", "energy_meV_per_magnetic_atom": -0.2}, {"order": "parallel spins", "energy_meV_per_magnetic_atom": 0}]}, "ground_state": {"method": "r²SCAN+rVV10", "program": "dft", "energy_above_hull_meV_per_atom": 24}, "notes_on_the_results": {"notes": ["By their coarse meshes of k-points, the list's energies can be several meV off.", "The magnetic order is undecided, since the lowest states are too close to rank with confidence. One of them has opposed spins and no net moment, and the values are for another. The spins lie 8.8 Å or more apart and hardly couple, so they would be paramagnetic at all but the lowest temperatures.", "No state is clearly lower than this one, of those found from three collinear starts. The list's distances and energies, per Gd, are from rougher runs with fewer k-points, on the structure relaxed from parallel spins. With the full k-points, and relaxed only where that promised a gain, the best other state lies 0.3 meV per Gd lower. That is so slight that parallel spins are shown by convention."]}}